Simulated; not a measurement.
{"material": "P6₃/mmc InSe(0001) on P4/nmm LiOH(001)", "family": "junctions of semiconductors and insulators", "design": {"substrate": "LiOH", "film": "InSe", "fit": 1}, "method": "One abrupt interface between two stoichiometric slabs in vacuum, at 0 K, with the film strained to the substrate. Indices are on the axes of each space group's standard setting. Each crystal was relaxed beforehand in r²SCAN+rVV10 in VASP. The learned potential PET-MAD ranked its faces and endings, and with D3 chose the arrangement, and but for magnetic metals and some other magnets set the film's thinning and inner displacements and each slab's far face, which DFT holds as they are. r²SCAN+rVV10 in our DFT code (PAW, 480 eV, dipole correction) relaxed up to 6 Å on each side of the interface, and the same atoms of each slab alone, for up to three pairs of endings. The values are those of the pair with the highest work of separation less the cost of its two cuts, which is the potential's less what the bare slabs gain in DFT. Band edges are those of the unstrained bulk crystals in HSE06, plus any spin–orbit shift from r²SCAN in VASP, lined up by the atoms' potentials in each slab's middle, and followed to the interface along any field there.", "check_against_measurements": {"summary": "The valence offsets were compared with published measurements on 103 pairs, whatever face was measured, and the conduction offsets on 40, many of them derived from measured gaps. They were 0.91 and 0.93 eV off (root mean square). Half of the valence offsets were within 0.38 eV, but 19 missed by over 1 eV, and the worst by 3.9 eV. Sorted afterwards, those with a face that is said to be made neutral by a partly filled plane, or with a warning of a field, did no better than predicting no change, and those with a gap of over 6 eV were about 1.2 eV off. The work and the dipole are unchecked. About a fifth of the library was added after this comparison: most of its magnets, ordered alloys and semimetals, every crystal of over 24 atoms, and those with Pr, Nd or a noble gas.", "properties": {"valence offset": {"bar": "missed, with a mean error in a change of 0.92 eV, against a bar of 0.35 and 1.76 for predicting no change", "least_change_taken_as_resolved": "0.95 eV"}, "conduction offset": {"bar": "missed, with a mean error in a change of 0.70 eV, against a bar of 0.35 and 1.42 for predicting no change", "least_change_taken_as_resolved": "0.95 eV"}}}, "warnings": ["Nothing tests how far the two crystals would react in time, or whether this interface could be grown. Other faces, endings or oxygen contents can give very different values."], "substrate": {"formula": "LiOH", "space_group": "P4/nmm", "lattice_lengths_A": [3.505, 3.505, 4.086], "face": "(001)", "cells_in_the_ending": 1, "outer_planes_before_relaxing": "H, O at 1.0 Å, Li₂ at 1.8 Å, O at 2.6 Å", "on_the_relaxed_bare_face": "each element's outermost atom lies at a depth of 0.0 Å for H, 1.0 Å for O and 1.8 Å for Li", "hse06_gap_eV": 6.19, "r2scan_rvv10_gap_without_spin_orbit_coupling_eV": 4.93, "spin_orbit_coupling_included": false, "bare_ionisation_energy_eV": 6.0, "bare_electron_affinity_eV": -0.19}, "film": {"formula": "InSe", "space_group": "P6_3/mmc", "lattice_lengths_A": [4.026, 4.026, 16.911], "face": "(0001)", "cells_in_the_ending": 1, "outer_planes_before_relaxing": "Se, In at 1.3 Å", "on_the_relaxed_bare_face": "each element's outermost atom lies at a depth of 0.0 Å for Se and 1.2 Å for In", "note": "The lattice lengths are the unstrained crystal's, and the bare levels the strained film's.", "hse06_gap_eV": 1.12, "r2scan_rvv10_gap_without_spin_orbit_coupling_eV": 0.81, "spin_orbit_coupling_included": true, "bare_ionisation_energy_eV": 5.72, "bare_electron_affinity_eV": 4.6}, "fit": "5 cells of InSe(0001) on 6 of LiOH(001), with [1-100] along [100], in 73.7 Å² and 240 atoms; the film is strained by +4.5% and +0.5% in the plane and −1.6% along its normal", "values": {"valence_offset_eV": 0.61, "conduction_offset_eV": -4.46, "work_of_separation_J_per_m2": 0.2, "shortest_distance_across_A": 2.73, "interface_dipole_eV": 0.33, "alignment": "straddling (type I), with the lower conduction edge in InSe and the higher valence edge in InSe"}, "standard_errors": {}, "definitions": {"valence_offset_eV": "The film's valence edge less the substrate's.", "conduction_offset_eV": "The film's conduction edge less the substrate's.", "work_of_separation_J_per_m2": "The energy to part the interface into two relaxed slabs, with the film still strained.", "shortest_distance_across_A": "The shortest distance between an atom of the substrate and one of the film.", "interface_dipole_eV": "How far joining raises the film's levels against the substrate's, from where a common vacuum level puts them."}, "search": ["the learned potential PET-MAD, with D3's dispersion, relaxed 32 placings, and has a work of separation of 0.27 J/m² for this one", "LiOH ends, before relaxing and in one cell of its face, in H, O at 1.0 Å, Li₂ at 1.8 Å, O at 2.6 Å", "InSe ends, before relaxing and in one cell of its face, in Se, In at 1.3 Å"], "other_endings": [], "bonding": "shortest distance across 2.73 Å (Se–H, the film's atom first); contacts within 1.17 times their covalent radii and 0.7 Å of both atoms' shortest: none", "structure": {"cell_A": [[-7.009, 0.0, 0.0], [-3.505, -10.514, 0.0], [0.0, 0.0, 57.6]], "symbols": "H O Li Li O H H O Li Li O H H O Li Li O H H O Li Li O H H O Li Li O H H O Li Li O H H O Li Li O H H O Li Li O H H O Li Li O H H O Li Li O H H O Li Li O H H O Li Li O H H O Li Li O H H O Li Li O H H O Li Li O H H O Li Li O H H O Li Li O H H O Li Li O H H O Li Li O H H O Li Li O H H O Li Li O H H O Li Li O H H O Li Li O H H O Li Li O H H O Li Li O H H O Li Li O H H O Li Li O H H O Li Li O H H O Li Li O H H O Li Li O H Se In In Se Se In In Se Se In In Se Se In In Se Se In In Se Se In In Se Se In In Se Se In In Se Se In In Se Se In In Se Se In In Se Se In In Se Se In In Se Se In In Se Se In In Se", "substrate_atoms": 180, "positions_from_the_learned_potential_A": [[-7.01, -5.27, 6.89], [-7.01, -5.26, 7.85], [-7.01, -7.01, 8.69], [-5.26, -5.26, 8.69], [-5.25, -7.01, 9.53], [-5.27, -7.02, 10.49], [-7.02, -5.26, 10.97], [-7.01, -5.26, 11.93], [-7.01, -7.01, 12.77], [-5.26, -5.26, 12.77], [-5.26, -7.01, 13.61], [-5.26, -7.01, 14.57], [-7.01, -5.26, 15.05], [-7.01, -5.26, 16.01], [-7.01, -7.01, 16.85], [-5.26, -5.26, 16.85], [-5.26, -7.01, 17.7], [-5.26, -7.01, 18.66], [-7.01, -5.26, 19.13], [-7.01, -5.26, 20.1], [-7.01, -7.01, 20.94], [-5.26, -5.26, 20.94], [-5.26, -7.01, 21.78], [-5.28, -7.01, 22.74], [-7.0, -5.28, 23.19], [-6.97, -5.28, 24.15], [-6.97, -7.03, 25.01], [-5.22, -5.27, 25.0], [-5.22, -7.02, 25.81], [-5.23, -7.01, 26.76], [-7.01, -1.76, 6.89], [-7.01, -1.76, 7.85], [-7.01, -3.51, 8.69], [-5.26, -1.76, 8.69], [-5.25, -3.51, 9.53], [-5.27, -3.52, 10.49], [-7.02, -1.76, 10.97], [-7.01, -1.75, 11.93], [-7.01, -3.5, 12.77], [-5.26, -1.75, 12.77], [-5.26, -3.5, 13.61], [-5.26, -3.5, 14.57], [-7.01, -1.75, 15.05], [-7.01, -1.75, 16.01], [-7.01, -3.5, 16.85], [-5.26, -1.75, 16.85], [-5.26, -3.5, 17.7], [-5.26, -3.5, 18.66], [-7.01, -1.75, 19.13], [-7.01, -1.75, 20.1], [-7.01, -3.5, 20.94], [-5.26, -1.75, 20.94], [-5.26, -3.5, 21.78], [-5.28, -3.51, 22.74], [-6.99, -1.78, 23.18], [-6.97, -1.77, 24.14], [-6.97, -3.52, 25.01], [-5.22, -1.77, 24.99], [-5.23, -3.52, 25.8], [-5.21, -3.53, 26.76], [-3.5, -5.27, 6.89], [-3.5, -5.26, 7.85], [-3.5, -7.01, 8.69], [-8.76, -5.26, 8.69], [-8.76, -7.01, 9.53], [-8.77, -7.02, 10.49], [-3.51, -5.26, 10.97], [-3.5, -5.26, 11.93], [-3.5, -7.01, 12.77], [-1.75, -5.26, 12.77], [-8.76, -7.01, 13.61], [-8.76, -7.01, 14.57], [-3.5, -5.26, 15.05], [-3.5, -5.26, 16.01], [-3.5, -7.01, 16.85], [-1.75, -5.26, 16.85], [-8.76, -7.01, 17.7], [-8.76, -7.01, 18.66], [-3.5, -5.26, 19.13], [-3.5, -5.26, 20.1], [-3.5, -7.01, 20.94], [-1.75, -5.26, 20.94], [-8.76, -7.01, 21.78], [-8.78, -7.02, 22.74], [-3.46, -5.28, 23.2], [-3.45, -5.28, 24.15], [-3.46, -7.03, 25.01], [-8.72, -5.27, 25.03], [-8.72, -7.03, 25.81], [-8.72, -7.06, 26.77], [-3.5, -1.76, 6.89], [-3.5, -1.76, 7.85], [-3.5, -3.51, 8.69], [-1.75, -1.76, 8.69], [-1.75, -3.51, 9.53], [-1.76, -3.52, 10.49], [-3.51, -1.76, 10.97], [-3.5, -1.75, 11.93], [-3.5, -3.5, 12.77], [-1.75, -1.75, 12.77], [-1.75, -3.5, 13.61], [-1.75, -3.5, 14.57], [-3.5, -1.75, 15.05], [-3.5, -1.75, 16.01], [-3.5, -3.5, 16.85], [-1.75, -1.75, 16.85], [-1.75, -3.5, 17.7], [-1.75, -3.5, 18.66], [-3.5, -1.75, 19.13], [-3.5, -1.75, 20.1], [-3.5, -3.5, 20.94], [-1.75, -1.75, 20.94], [-1.75, -3.5, 21.78], [-1.77, -3.51, 22.74], [-3.47, -1.78, 23.19], [-3.45, -1.77, 24.15], [-3.46, -3.52, 25.02], [-1.7, -1.77, 25.01], [-1.7, -3.52, 25.82], [-1.72, -3.52, 26.78], [-7.01, -8.77, 6.89], [-7.01, -8.77, 7.85], [-3.5, -0.0, 8.69], [-5.26, -8.76, 8.69], [-1.75, -0.0, 9.53], [-1.76, -0.01, 10.49], [-7.02, -8.77, 10.97], [-7.01, -8.76, 11.93], [-3.5, 0.0, 12.77], [-5.26, -8.76, 12.77], [-1.75, 0.0, 13.61], [-1.75, 0.0, 14.57], [-7.01, -8.76, 15.05], [-7.01, -8.76, 16.01], [-3.5, 0.0, 16.85], [-5.26, -8.76, 16.85], [-1.75, 0.0, 17.7], [-1.75, 0.0, 18.66], [-7.01, -8.76, 19.13], [-7.01, -8.76, 20.1], [-3.5, 0.0, 20.94], [-5.26, -8.76, 20.94], [-1.75, 0.0, 21.78], [-1.77, -0.0, 22.74], [-6.97, -8.79, 23.19], [-6.96, -8.79, 24.15], [-3.46, -0.02, 25.01], [-5.21, -8.78, 25.02], [-1.7, -0.02, 25.81], [-1.73, -0.02, 26.77], [-3.5, -8.77, 6.89], [-3.5, -8.77, 7.85], [-7.01, -0.0, 8.69], [-8.76, -8.76, 8.69], [-5.25, -0.0, 9.53], [-5.27, -0.01, 10.49], [-3.51, -8.77, 10.97], [-3.5, -8.76, 11.93], [0.0, 0.0, 12.77], [-8.76, -8.76, 12.77], [-5.26, 0.0, 13.61], [-5.26, 0.0, 14.57], [-3.5, -8.76, 15.05], [-3.5, -8.76, 16.01], [0.0, 0.0, 16.85], [-8.76, -8.76, 16.85], [-5.26, 0.0, 17.7], [-5.26, 0.0, 18.66], [-3.5, -8.76, 19.13], [-3.5, -8.76, 20.1], [0.0, 0.0, 20.94], [-8.76, -8.76, 20.94], [-5.26, 0.0, 21.78], [-5.28, -0.0, 22.74], [-3.48, -8.78, 23.19], [-3.46, -8.78, 24.15], [-6.97, -0.02, 25.01], [-8.72, -8.78, 25.01], [-5.22, -0.02, 25.81], [-5.2, -0.03, 26.76], [-6.99, -1.75, 50.71], [-5.85, -3.86, 49.5], [-5.85, -3.86, 46.7], [-6.99, -1.75, 45.48], [-5.86, -3.86, 42.39], [-7.0, -1.76, 41.17], [-7.01, -1.76, 38.38], [-5.87, -3.86, 37.17], [-6.98, -1.76, 34.07], [-5.85, -3.86, 32.87], [-5.86, -3.86, 30.06], [-6.98, -1.77, 28.8], [-3.48, -3.86, 50.71], [-2.35, -5.96, 49.5], [-2.35, -5.96, 46.7], [-3.49, -3.85, 45.48], [-2.36, -5.96, 42.39], [-3.5, -3.86, 41.17], [-3.5, -3.86, 38.38], [-2.37, -5.96, 37.17], [-3.48, -3.87, 34.07], [-2.34, -5.97, 32.87], [-2.33, -6.0, 30.06], [-3.47, -3.88, 28.89], [-3.48, -8.06, 50.71], [-9.36, -10.16, 49.5], [-9.36, -10.16, 46.7], [-3.49, -8.06, 45.48], [-9.37, -10.17, 42.39], [-3.5, -8.06, 41.17], [-3.5, -8.07, 38.38], [-9.38, -10.17, 37.17], [-3.48, -8.07, 34.07], [-9.36, -10.18, 32.87], [-9.37, -10.19, 30.06], [-3.47, -8.09, 28.83], [-6.99, -5.96, 50.71], [-5.85, -8.06, 49.5], [-5.85, -8.06, 46.7], [-6.99, -5.96, 45.48], [-5.86, -8.06, 42.39], [-7.0, -5.96, 41.17], [-7.01, -5.96, 38.38], [-5.87, -8.07, 37.17], [-6.98, -5.97, 34.07], [-5.85, -8.07, 32.87], [-5.83, -8.05, 30.06], [-6.98, -5.96, 28.83], [-6.99, -10.16, 50.71], [-2.35, -1.75, 49.5], [-2.35, -1.75, 46.7], [-6.99, -10.16, 45.48], [-2.36, -1.76, 42.39], [-7.0, -10.17, 41.17], [-7.01, -10.17, 38.38], [-2.37, -1.76, 37.17], [-6.98, -10.17, 34.07], [-2.34, -1.76, 32.87], [-2.32, -1.77, 30.07], [-6.98, -10.17, 28.89]], "relaxed_positions_A": [[-7.01, -5.27, 6.89], [-7.01, -5.26, 7.85], [-7.01, -7.01, 8.69], [-5.26, -5.26, 8.69], [-5.25, -7.01, 9.53], [-5.27, -7.02, 10.49], [-7.02, -5.26, 10.97], [-7.01, -5.26, 11.93], [-7.01, -7.01, 12.77], [-5.26, -5.26, 12.77], [-5.26, -7.01, 13.61], [-5.26, -7.01, 14.57], [-7.01, -5.26, 15.05], [-7.01, -5.26, 16.01], [-7.01, -7.01, 16.85], [-5.26, -5.26, 16.85], [-5.26, -7.01, 17.7], [-5.26, -7.01, 18.66], [-7.01, -5.26, 19.13], [-7.01, -5.26, 20.1], [-7.01, -7.01, 20.94], [-5.26, -5.26, 20.94], [-5.26, -7.01, 21.78], [-5.26, -7.01, 22.74], [-6.99, -5.28, 23.23], [-6.97, -5.28, 24.19], [-6.97, -7.03, 25.03], [-5.22, -5.28, 25.02], [-5.22, -7.03, 25.86], [-5.21, -7.0, 26.82], [-7.01, -1.76, 6.89], [-7.01, -1.76, 7.85], [-7.01, -3.51, 8.69], [-5.26, -1.76, 8.69], [-5.25, -3.51, 9.53], [-5.27, -3.52, 10.49], [-7.02, -1.76, 10.97], [-7.01, -1.75, 11.93], [-7.01, -3.5, 12.77], [-5.26, -1.75, 12.77], [-5.26, -3.5, 13.61], [-5.26, -3.5, 14.57], [-7.01, -1.75, 15.05], [-7.01, -1.75, 16.01], [-7.01, -3.5, 16.85], [-5.26, -1.75, 16.85], [-5.26, -3.5, 17.7], [-5.26, -3.5, 18.66], [-7.01, -1.75, 19.13], [-7.01, -1.75, 20.1], [-7.01, -3.5, 20.94], [-5.26, -1.75, 20.94], [-5.26, -3.5, 21.78], [-5.26, -3.51, 22.74], [-6.99, -1.78, 23.22], [-6.97, -1.78, 24.18], [-6.97, -3.53, 25.03], [-5.22, -1.78, 25.02], [-5.22, -3.53, 25.85], [-5.19, -3.52, 26.81], [-3.5, -5.27, 6.89], [-3.5, -5.26, 7.85], [-3.5, -7.01, 8.69], [-8.76, -5.26, 8.69], [-8.76, -7.01, 9.53], [-8.77, -7.02, 10.49], [-3.51, -5.26, 10.97], [-3.5, -5.26, 11.93], [-3.5, -7.01, 12.77], [-1.75, -5.26, 12.77], [-8.76, -7.01, 13.61], [-8.76, -7.01, 14.57], [-3.5, -5.26, 15.05], [-3.5, -5.26, 16.01], [-3.5, -7.01, 16.85], [-1.75, -5.26, 16.85], [-8.76, -7.01, 17.7], [-8.76, -7.01, 18.66], [-3.5, -5.26, 19.13], [-3.5, -5.26, 20.1], [-3.5, -7.01, 20.94], [-1.75, -5.26, 20.94], [-8.76, -7.01, 21.78], [-8.76, -7.01, 22.74], [-3.45, -5.28, 23.23], [-3.46, -5.28, 24.19], [-3.46, -7.03, 25.03], [-8.72, -5.28, 25.04], [-8.72, -7.04, 25.86], [-8.71, -7.07, 26.82], [-3.5, -1.76, 6.89], [-3.5, -1.76, 7.85], [-3.5, -3.51, 8.69], [-1.75, -1.76, 8.69], [-1.75, -3.51, 9.53], [-1.76, -3.52, 10.49], [-3.51, -1.76, 10.97], [-3.5, -1.75, 11.93], [-3.5, -3.5, 12.77], [-1.75, -1.75, 12.77], [-1.75, -3.5, 13.61], [-1.75, -3.5, 14.57], [-3.5, -1.75, 15.05], [-3.5, -1.75, 16.01], [-3.5, -3.5, 16.85], [-1.75, -1.75, 16.85], [-1.75, -3.5, 17.7], [-1.75, -3.5, 18.66], [-3.5, -1.75, 19.13], [-3.5, -1.75, 20.1], [-3.5, -3.5, 20.94], [-1.75, -1.75, 20.94], [-1.75, -3.5, 21.78], [-1.75, -3.51, 22.74], [-3.45, -1.78, 23.23], [-3.46, -1.78, 24.19], [-3.46, -3.53, 25.03], [-1.71, -1.77, 25.04], [-1.71, -3.53, 25.87], [-1.71, -3.53, 26.83], [-7.01, -8.77, 6.89], [-7.01, -8.77, 7.85], [-3.5, -0.0, 8.69], [-5.26, -8.76, 8.69], [-1.75, -0.0, 9.53], [-1.76, -0.01, 10.49], [-7.02, -8.77, 10.97], [-7.01, -8.76, 11.93], [-3.5, 0.0, 12.77], [-5.26, -8.76, 12.77], [-1.75, 0.0, 13.61], [-1.75, 0.0, 14.57], [-7.01, -8.76, 15.05], [-7.01, -8.76, 16.01], [-3.5, 0.0, 16.85], [-5.26, -8.76, 16.85], [-1.75, 0.0, 17.7], [-1.75, 0.0, 18.66], [-7.01, -8.76, 19.13], [-7.01, -8.76, 20.1], [-3.5, 0.0, 20.94], [-5.26, -8.76, 20.94], [-1.75, 0.0, 21.78], [-1.75, -0.0, 22.74], [-6.96, -8.79, 23.23], [-6.96, -8.79, 24.19], [-3.46, -0.02, 25.03], [-5.21, -8.78, 25.04], [-1.71, -0.02, 25.87], [-1.71, -0.01, 26.83], [-3.5, -8.77, 6.89], [-3.5, -8.77, 7.85], [-7.01, -0.0, 8.69], [-8.76, -8.76, 8.69], [-5.25, -0.0, 9.53], [-5.27, -0.01, 10.49], [-3.51, -8.77, 10.97], [-3.5, -8.76, 11.93], [0.0, 0.0, 12.77], [-8.76, -8.76, 12.77], [-5.26, 0.0, 13.61], [-5.26, 0.0, 14.57], [-3.5, -8.76, 15.05], [-3.5, -8.76, 16.01], [0.0, 0.0, 16.85], [-8.76, -8.76, 16.85], [-5.26, 0.0, 17.7], [-5.26, 0.0, 18.66], [-3.5, -8.76, 19.13], [-3.5, -8.76, 20.1], [0.0, 0.0, 20.94], [-8.76, -8.76, 20.94], [-5.26, 0.0, 21.78], [-5.26, -0.0, 22.74], [-3.48, -8.78, 23.23], [-3.47, -8.78, 24.19], [-6.97, -0.02, 25.03], [-8.72, -8.79, 25.02], [-5.22, -0.03, 25.85], [-5.18, -0.04, 26.81], [-7.0, -1.76, 50.74], [-5.86, -3.86, 49.52], [-5.86, -3.86, 46.72], [-7.0, -1.75, 45.51], [-5.87, -3.86, 42.41], [-7.01, -1.76, 41.2], [-7.01, -1.76, 38.4], [-5.88, -3.86, 37.19], [-6.99, -1.77, 34.09], [-5.86, -3.87, 32.89], [-5.88, -3.86, 30.1], [-6.99, -1.77, 28.85], [-3.49, -3.86, 50.74], [-2.35, -5.96, 49.52], [-2.36, -5.96, 46.72], [-3.5, -3.86, 45.51], [-2.36, -5.96, 42.41], [-3.5, -3.86, 41.2], [-3.51, -3.86, 38.4], [-2.37, -5.97, 37.19], [-3.49, -3.87, 34.09], [-2.35, -5.97, 32.89], [-2.35, -5.99, 30.1], [-3.49, -3.88, 28.92], [-3.49, -8.06, 50.74], [-9.36, -10.17, 49.52], [-9.37, -10.17, 46.72], [-3.5, -8.06, 45.51], [-9.37, -10.17, 42.41], [-3.5, -8.07, 41.2], [-3.51, -8.07, 38.4], [-9.38, -10.17, 37.19], [-3.49, -8.07, 34.09], [-9.36, -10.18, 32.89], [-9.38, -10.19, 30.1], [-3.49, -8.09, 28.87], [-7.0, -5.96, 50.74], [-5.86, -8.06, 49.52], [-5.86, -8.06, 46.72], [-7.0, -5.96, 45.51], [-5.87, -8.07, 42.41], [-7.01, -5.96, 41.2], [-7.01, -5.97, 38.4], [-5.88, -8.07, 37.19], [-6.99, -5.97, 34.09], [-5.85, -8.07, 32.89], [-5.86, -8.05, 30.1], [-7.0, -5.96, 28.87], [-7.0, -10.17, 50.74], [-2.35, -1.76, 49.52], [-2.36, -1.76, 46.72], [-7.0, -10.17, 45.51], [-2.36, -1.76, 42.41], [-7.01, -10.17, 41.2], [-7.01, -10.17, 38.4], [-2.37, -1.76, 37.19], [-6.99, -10.18, 34.09], [-2.35, -1.77, 32.89], [-2.34, -1.77, 30.1], [-7.0, -10.17, 28.92]], "largest_force_eV_per_A": 0.015}, "run_times": ["structure search with the learned potential PET-MAD and D3 (240 atoms): 654 s on 16 vCPUs (AMD EPYC).", "r²SCAN+rVV10 potentials and edges of a bulk crystal in our DFT code, 2 runs (6 to 8 atoms): 3 to 8 s each on 16 vCPUs (AMD EPYC, Intel Xeon).", "HSE06 band edges of a bulk crystal in our DFT code, 2 runs (6 to 8 atoms): 5 to 14 s each on 16 vCPUs (AMD EPYC, Intel Xeon).", "r²SCAN+rVV10 relaxation of a slab in our DFT code, 3 runs (60 to 240 atoms): 69 to 1,188 s each on 16 vCPUs (Intel Xeon).", "r²SCAN+rVV10 single point of a slab in our DFT code, 3 runs (60 to 240 atoms): 56 to 297 s each on 16 vCPUs (Intel Xeon)."]}